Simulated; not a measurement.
{"formula": "Mo3RuBe8", "space_group": "P3m1", "property": "orbital make-up of the electronic states", "method": {"name": "r²SCAN, with Löwdin's projections of the states", "program": "our DFT code", "known_error": "In our tests on 61 crystals, our DFT code and VASP agreed within 0.05 eV on a centre and 1 point on a share nine times in ten, but another choice of orbitals often changes a share by 10 to 60% of itself, and typically moves a centre by 0.1 eV, or by 0.3 for an early metal's d and 0.7 for a metal's p."}, "notes": ["Our DFT code projects the states on free atoms' orbitals, made orthogonal by Löwdin's method, and our own script averages over energy, so counts and shares are approximate.", "A shell's centre is the mean energy of the middle 80% of its filled states, over all its element's atoms, and its marks are the means around their 10% and 90% points. Its count includes its share of the bonds, so a formally empty shell has one too.", "Energies are from the Fermi level, and states are counted down to −12 eV, or −17 for Mo 4d. A shell may have gaps between its marks, so its centre is a mean and needn't be a level. Weight in a distant band can pull a mark far out, and the centre too.", "Densities of states are of both spins, and are converged to about 5%, except beside narrow peaks and in dips. Those at the Fermi level are averaged over about 0.1 eV, so beside a steep edge they take in its tail.", "The rest of the states lies in shells that aren't named, such as most elements' outer s, or in no orbital, as between the atoms. Most metals' empty p shells aren't projected on, so their neighbours' counts and shares take in part of that weight."], "values": {"filled_shells": {"Mo 4d": {"electrons_per_atom": 5.1, "centre_eV": -2.7, "lower_mark_eV": -5.4, "upper_mark_eV": -0.8}, "Ru 4d": {"electrons_per_atom": 7.1, "centre_eV": -3.27, "lower_mark_eV": -5.3, "upper_mark_eV": -1.3}}, "states_at_the_fermi_level_per_eV_per_atom": 0.3, "mean_states_per_eV_per_atom_in_ranges_from_the_fermi_level": {"−1.5 to 0 eV": 0.35, "−0.3 to 0 eV": 0.31, "0 to 0.3 eV": 0.3, "0 to 1.5 eV": 0.36}, "shares_at_the_fermi_level_percent": {"Mo 4d": 55, "Ru 4d": 17, "the rest": 28}, "states_at_the_fermi_level_per_eV_per_atom_of_its_element": {"Mo 4d": 0.67, "Ru 4d": 0.61}}, "structure": {"cell": {"a": 4.403, "c": 7.206}, "sites": [["Mo", "1a", 0, 0, 0], ["Mo", "1a", 0, 0, 0.3743], ["Mo", "1b", "1/3", "2/3", 0.5016], ["Ru", "1b", "1/3", "2/3", 0.8736], ["Be", "1c", "2/3", "1/3", 0.4431], ["Be", "1c", "2/3", "1/3", 0.9392], ["Be", "3d", 0.4975, 0.5025, 0.1861], ["Be", "3d", 0.8362, 0.1638, 0.6913]], "relaxed_in": "r²SCAN", "starting_structure": "a guess, made by putting other elements into another crystal's structure, and relaxing or resizing it with learned potentials"}, "ground_state": {"method": "r²SCAN", "program": "our DFT code", "energy_above_hull_meV_per_atom": 5, "magnetic_order": "none"}, "notes_on_the_results": {"notes": ["Within 1.5 eV of the Fermi level the density of states, per eV and atom and averaged over about 0.1 eV, is highest (0.58) at −1.35 eV. Within 1.5 eV of the Fermi level it is lowest (0.15) at −1.00 eV."]}, "run_times": {"this_property": ["Our DFT code, r²SCAN single point with density of states (12 atoms, 405 k-points, 2,601-point k-mesh for the density of states): 10 s on 16 vCPUs (AMD EPYC)."]}}